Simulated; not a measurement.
{"formula": "Ra(NH3)2(BH4)2", "space_group": "Pnc2", "property": "effective masses", "method": {"name": "r²SCAN+rVV10 without spin–orbit coupling or phonons, as the bare bands' conductivity masses, averaged over each edge's carriers at 300 K", "program": "The DFT code and BoltzTraP2 26.3.1", "known_error": "In our tests against HSE06 with spin–orbit coupling, r²SCAN's mean masses were 8% off for the electrons of 12 semiconductors and 13% off for the holes of nine, which were mostly too light."}, "notes": ["The layers lie in the bc plane.", "A carrier's mass is the harmonic mean over directions.", "The distance to the next band is the least at one k-point, among the states within 0.1 eV of the edge.", "Spin–orbit coupling on its heavy atoms can change the masses markedly.", "Values are capped at 50 mₑ. A heavier mass is only rough, and the interpolation's noise can make it far too light.", "The remaining notes are on the crystal's structure and ground state.", "Nearly all the compounds of Ra from which the hull is built are copies of like elements' compounds, so a missing competing phase is likelier than usual.", "The gap in r²SCAN+rVV10 is typically 20 to 30% too narrow, by our tests."], "structure": {"cell": {"a": 6.734, "b": 6.73, "c": 8.409}, "sites": [["Ra", "2a", 0, 0, 0.0093], ["B", "4c", 0.2342, 0.2452, 0.2638], ["N", "4c", 0.3162, 0.6933, 0.0126], ["H", "4c", 0.1265, 0.1439, 0.3492], ["H", "4c", 0.1264, 0.1528, 0.6781], ["H", "4c", 0.2683, 0.56, 0.055], ["H", "4c", 0.3391, 0.1459, 0.8435], ["H", "4c", 0.336, 0.1345, 0.1825], ["H", "4c", 0.3732, 0.6639, 0.9031], ["H", "4c", 0.436, 0.7689, 0.5801]], "relaxed_in": "r²SCAN+rVV10", "starting_structure": "a guess, made by putting other elements into another crystal's structure, with its cell estimated from like compounds, by learned potentials and a fit to DFT's volumes"}, "values": {"electron_mass_mₑ": 0.6, "electron_masses_by_direction_mₑ": {"along a": 0.55, "along b": 0.56, "along c": 0.71}, "electron_mass_within_layers_mₑ": 0.62, "electron_density_of_states_mass_mₑ": 0.59, "effective_density_of_conduction_states_at_300_K_per_cm3": 1.1e+19, "conduction_bottom_at": "Γ", "distance_to_the_next_conduction_band_eV": 0.7, "hole_mass_mₑ": 2.2, "hole_masses_by_direction_mₑ": {"along a": 1.4, "along b": 1.5, "along c": "over 50"}, "hole_mass_within_layers_mₑ": 3.0, "hole_density_of_states_mass_mₑ": 9.5, "effective_density_of_valence_states_at_300_K_per_cm3": 7.4e+20, "valence_top_at": "Γ", "distance_to_the_next_valence_band_eV": 0.0}, "ground_state": {"method": "r²SCAN+rVV10", "program": "dft", "energy_above_hull_meV_per_atom": 5, "magnetic_order": "none"}, "notes_on_the_results": {"notes": ["Holes, whose edge lies at Γ: 1.45 mₑ along a, 1.48 along b and over 220 along c, with a harmonic mean of 2.19. Within the layers the mass runs from 1.48 mₑ along b to over 220 along c, with a harmonic mean of 2.95, or 2.88 with the heavier counted as 50. Their density-of-states mass, with all bands and valleys, is 9.55 mₑ. Two bands meet at the edge, to within 5 meV."]}, "run_times": {"this_property": ["r²SCAN+rVV10 single point with band energies, 7 runs (38 atoms, 36 k-points): from 12 s (bands at 36 k-points) to 2.0 min (bands at 320 k-points) on 16 vCPUs, summing to 5.9 min.", "BoltzTraP2, band interpolation and Boltzmann transport (38 atoms, 5 bands, 723 irreducible k-points): 14 s on 4 vCPUs (AMD EPYC).", "Together these used 96 vCPU-minutes."]}}